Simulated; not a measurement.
{"property": "cleavage", "host": "MgF2", "host_structure": "rutile-type", "plane": "(1 1 0)", "series": ["The cleavage of rutile-type MgF2", "The cleavage of rutile-type crystals on (1 1 0)"], "definition": "The work of separation is the energy to part the crystal at a cut, per unit area, and so is the sum of the two new faces' energies. The rigid one moves the two sides apart with no atom relaxed, and the traction is its slope with the opening. The cut is the one with the lowest relaxed work that was found in the plane's own cell, and the lowest work also counts any wider cell that was searched. Griffith's toughness is the stress intensity at which a sharp mode-I crack on this plane releases the lowest work, by anisotropic elasticity in plane strain. It is given as a range over the directions of the crack's front. It leaves out lattice trapping and plastic flow, so a ductile metal's real toughness is far higher. The z axis is the plane's normal, so a slab's upper face is (1 1 0).", "method": "r²SCAN in VASP 6.6.1 (a patched build), on 30 atoms that are 16.3 Å thick, in a cell of 3.04 × 6.52 Å, with about 12.5 Å of vacuum once they're apart. The learned potential PET-MAD ranked 13 cuts of the plane's own cell, and searched the lowest for other forms, in 168 relaxations from shakes and bursts of heat. It searched 3 doubled cells likewise, for reconstructions and stepped cuts, in 2712 more. r²SCAN then relaxed the starts that are listed, and every value and structure here is DFT's. No atom was added or removed, and a reconstruction of a longer period would be missed. Proposed forms in which a layer peels off were left out, since in a metastable crystal they begin another phase. So were clean faces on which the search's heat or hard shakes had put an atom on another element's site, or sunk one metal below another, which takes diffusion. The slab's middle, with 8 of its atoms, was held as in the crystal. The rest was relaxed on 12 k-points, and the energy is on 24 k-points, with Gaussian smearing of 0.07 eV and, where its faces differ, a dipole correction. A relaxation had that only if the slab has a gap and its two vacuum levels differ by over 1 eV. The closed cell has the same points in the plane, and its cut was opened by lengthening its third vector. All values are from plane waves to 600 eV and the PAW datasets Mg and F_GW_new. Stresses were corrected for the basis's Pulay stress. Moments, parallel on each face, were tried on the atoms that lose bonds, in the rigid cut and in any low slab with a gap under 0.6 eV. A magnetic state is given if it's over 4 meV lower, so where moments are just setting in, a traction can be too high by a few per cent of the peak. PBEsol and r²SCAN+rVV10 repeated the key energies, and the traction at r²SCAN's peak, as single points on its structures, strained to their own lattices, but for r²SCAN+rVV10, which is on r²SCAN's. HSE06 repeated the relaxed work on the unstrained structures and 12 k-points, with r²SCAN's change to the finer mesh added. The other functionals had the starting moments of r²SCAN's magnetic states, and tried no others. Bader's charges are from critic2. Neighbours are listed out to 2.41 Å, or to 1.22 times the nearest one's distance if that is more, and gaps are those on the k-mesh. There is no spin–orbit coupling, zero-point motion or temperature.", "known_errors": "On the cases calculated so far, the main method missed its check against published measurements, most of them taken from abstracts or at second hand: Griffith's toughness was off by 31% (0.18 MPa√m) at the median of 37 measured planes of brittle crystals, and too low in 25, and the order was right in 92% of the pairs whose measurements differ by over 30%. The plane of lowest toughness was one that is seen to cleave most readily in 36 of 47 crystals. In a sample of planes, a finer k-mesh or a thicker slab moved the work by under 1%, but by 3% where a face reconstructs deeply. Single points in a second code, our DFT code, on the same structures gave most works within 2%, and all within about 4%. With dispersion a slab still attracts its images: twice the vacuum raised such functionals' works by up to 0.013 J/m², which is 3% of a layered crystal's. A harder search of the wider cells was then added wherever a wider form competes, except in metallic elements, but such a plane may have a still lower one. The traction is that of the cut of the lowest rigid work, and on the learned potential another cut's peak is over 10% lower in 4% of planes.", "rigid_work_of_separation_J_per_m2": {"r2SCAN": 1.992, "PBEsol": 1.762, "r2SCAN+rVV10": 2.22}, "relaxed_work_of_separation_J_per_m2": {"r2SCAN": 1.593, "PBEsol": 1.358, "r2SCAN+rVV10": 1.837, "HSE06": 1.322}, "agreement_on_the_lowest_work": "The methods span 0.515 J/m², or 34% of their mean size.", "peak_traction_GPa": {"r2SCAN": 14.9, "PBEsol": 13.4, "r2SCAN+rVV10": 15.9}, "agreement_on_the_traction": "The methods span 2.5 GPa, or 17% of their mean size.", "opening_at_the_peak_r2SCAN_ang": 0.4, "Griffith_toughness_r2SCAN_MPa_sqrt_m": [0.464, 0.543], "stiffness_along_the_normal_r2SCAN_GPa": 228, "cut": {"bonds_broken_in_the_cell": "2 Mg–F of 1.98 Å", "outermost_atoms": "1 F on both faces", "gap_between_its_atomic_planes_ang": 0.69, "bonds_broken_per_nm2": 10.1, "rigid_work_per_broken_bond_r2SCAN_eV": 1.23}, "perfect_crystal_r2SCAN": {"space_group": "P4_2/mnm (136)", "conventional_cell_to_which_the_indices_refer": {"a_ang": 4.61, "c_ang": 3.035}, "gap_eV": 8.1, "atoms": [{"element": "F", "neighbours_ang": "1 Mg at 1.975, 2 Mg at 1.988", "bader_charge_e": -0.86}, {"element": "Mg", "neighbours_ang": "2 F at 1.975, 4 F at 1.988", "bader_charge_e": 1.72}]}, "rigid_opening_r2SCAN": {"columns": ["opening_ang", "energy_J_per_m2", "traction_GPa", "gap_eV"], "rows": ["0 | 0.0 | -0.02 | 8.1", "0.15 | 0.092 | 10.7 | 8.04", "0.3 | 0.286 | 14.4 | 7.94", "0.4 | 0.433 | 14.9 | 7.84", "0.45 | 0.507 | 14.8 | 7.76", "0.6 | 0.723 | 13.9 | 7.49", "0.8 | 0.98 | 11.7 | 7.16", "1.05 | 1.238 | 8.94 | 6.81", "1.4 | 1.495 | 5.86 | 6.45", "1.9 | 1.714 | 3.2 | 6.15", "2.6 | 1.862 | 1.37 | 6.0", "3.6 | 1.944 | 0.44 | 5.98", "apart | 1.992 | – | 6.03"]}, "starts_on_the_coarser_mesh_r2SCAN": [{"start": "the rigid cut", "cut": {"bonds_broken_in_the_cell": "2 Mg–F of 1.98 Å, 4 Mg–F of 1.99 Å", "outermost_atoms": "1 Mg + 1 F on both faces", "shape": "it shares one atomic plane's atoms between the sides"}, "work_J_per_m2": 3.28, "ended": "with atoms on other sites"}, {"start": "the rigid cut", "work_J_per_m2": 1.59, "ended": "as the one given"}, {"start": "another start's end, with its atoms renumbered", "cut": {"bonds_broken_in_the_cell": "2 Mg–F of 1.98 Å, 4 Mg–F of 1.99 Å", "outermost_atoms": "1 Mg + 1 F on both faces", "shape": "it shares one atomic plane's atoms between the sides"}, "work_J_per_m2": 3.28}, {"start": "the rigid cut", "cut": {"bonds_broken_in_the_cell": "4 Mg–F of 1.98 Å", "outermost_atoms": "1 Mg + 2 F on the upper face and 1 F on the lower", "shape": "the sides interlock by 1.28 Å"}, "work_J_per_m2": 3.15}, {"start": "the potential's lowest", "cut": {"bonds_broken_in_the_cell": "2 Mg–F of 1.98 Å, 4 Mg–F of 1.99 Å", "outermost_atoms": "1 Mg + 1 F on both faces", "shape": "it shares one atomic plane's atoms between the sides"}, "work_J_per_m2": 2.01}, {"start": "the potential's lowest", "cut": {"bonds_broken_in_the_cell": "2 Mg–F of 1.98 Å, 4 Mg–F of 1.99 Å", "outermost_atoms": "1 Mg + 1 F on both faces", "shape": "it shares one atomic plane's atoms between the sides"}, "work_J_per_m2": 2.01}, {"start": "a shake of the best", "work_J_per_m2": 1.59}], "relaxed_slab_r2SCAN": {"slab_gap_eV": 6.93, "ionisation_energy_of_the_highest_filled_level_which_may_be_a_surface_state_eV": 9.28, "outermost_atoms_of_either_face": [{"element": "F", "depth_ang": 0.0, "moved_outwards_ang": 0.02, "moved_sideways_ang": 0.0, "neighbours_ang": "2 Mg at 1.891", "bader_charge_e": -0.85}, {"element": "Mg", "depth_ang": 1.13, "moved_outwards_ang": 0.18, "moved_sideways_ang": 0.0, "neighbours_ang": "2 F at 1.891, 2 F at 2.032, 2 F at 2.079", "bader_charge_e": 1.72}, {"element": "F", "depth_ang": 1.19, "moved_outwards_ang": 0.12, "moved_sideways_ang": 0.06, "neighbours_ang": "2 Mg at 1.963, 1 Mg at 2.032", "bader_charge_e": -0.86}, {"element": "Mg", "depth_ang": 1.39, "moved_outwards_ang": -0.09, "moved_sideways_ang": 0.0, "neighbours_ang": "1 F at 1.913, 4 F at 1.963", "bader_charge_e": 1.73}], "structure": {"cell_ang": [[3.035, 0.0, 0.0], [0.0, 6.52, 0.0], [0.0, 0.0, 28.1]], "atoms_ang": ["F 0.000 0.000 6.228", "Mg 0.000 3.260 7.622", "Mg -1.518 0.000 7.356", "F -1.518 2.031 7.416", "F -1.518 -2.031 7.416", "F 0.000 0.000 8.777", "F 0.000 3.260 9.535", "Mg 0.000 6.520 10.750", "Mg -1.518 3.260 10.828", "F -1.518 5.229 10.788", "F -1.518 1.291 10.788", "F 0.000 3.260 12.079", "F 0.000 6.520 12.770", "Mg 0.000 9.779 14.054", "Mg -1.518 6.520 14.054", "F -1.518 8.495 14.054", "F -1.518 4.545 14.054", "F 0.000 6.520 15.339", "F 0.000 9.779 16.029", "Mg 0.000 13.039 17.359", "Mg -1.518 9.779 17.280", "F -1.518 11.749 17.321", "F -1.518 7.810 17.321", "F 0.000 9.779 18.574", "F 0.000 13.039 19.332", "Mg 0.000 16.299 20.487", "Mg -1.518 13.039 20.752", "F -1.518 15.071 20.693", "F -1.518 11.008 20.693", "F 0.000 13.039 21.881"]}}, "run_times": ["r²SCAN relaxation of the crystal, in VASP (6 atoms): 260 s on 16 vCPUs (AMD EPYC).", "a search of cuts and their faces on the learned potential PET-MAD (30 atoms): 382 s on 16 vCPUs (Intel Xeon).", "r²SCAN relaxation of a slab, in VASP, 6 runs (30 atoms): 267 to 3,787 s each on 16 vCPUs (AMD EPYC, Intel Xeon).", "r²SCAN relaxation of a slab, from a shake, in VASP (30 atoms): 1,050 s on 16 vCPUs (Intel Xeon).", "r²SCAN single point of a slab, in VASP, 6 runs (30 atoms): 159 to 673 s each on 16 vCPUs (AMD EPYC, Intel Xeon).", "r²SCAN single point of the closed cell, in VASP, 2 runs (30 atoms): 91 to 156 s each on 16 vCPUs (AMD EPYC).", "r²SCAN single point of a partly opened cut, in VASP, 11 runs (30 atoms): 96 to 227 s each on 16 vCPUs (AMD EPYC, Intel Xeon).", "PBEsol relaxation of the crystal, in VASP (6 atoms): 31 s on 16 vCPUs (AMD EPYC).", "PBEsol single point of the closed cell, in VASP (30 atoms): 50 s on 16 vCPUs (AMD EPYC).", "PBEsol single point of a slab, in VASP, 2 runs (30 atoms): 196 to 224 s each on 16 vCPUs (AMD EPYC).", "PBEsol single point of a partly opened cut, in VASP (30 atoms): 112 s on 16 vCPUs (Intel Xeon).", "r²SCAN+rVV10 single point of the closed cell, in VASP (30 atoms): 85 s on 16 vCPUs (AMD EPYC).", "r²SCAN+rVV10 single point of a slab, in VASP, 2 runs (30 atoms): 181 to 402 s each on 16 vCPUs (AMD EPYC).", "r²SCAN+rVV10 single point of a partly opened cut, in VASP (30 atoms): 151 s on 16 vCPUs (AMD EPYC).", "HSE06 single point of the closed cell, in VASP (30 atoms): 825 s on 32 vCPUs (Intel Xeon).", "HSE06 single point of a slab, in VASP (30 atoms): 1,981 s on 32 vCPUs (AMD EPYC).", "a search of faces in a wider cell on the learned potential PET-MAD, 6 runs (60 atoms): 1,191 to 3,675 s each on 16 vCPUs (AMD EPYC).", "r²SCAN phonons and stiffness of the unstrained crystal, in VASP (24 atoms): 352 s on 32 vCPUs (Intel Xeon)."]}